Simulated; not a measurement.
{"formula": "Sc5In2Sb", "space_group": "I4/mcm", "property": "magnetic ordering temperature, exchange couplings and magnons", "method": {"name": "r²SCAN linear response, with a classical Monte Carlo", "program": "The DFT code and UppASD 6.0.2"}, "notes": ["The spins are turned slightly, with all the electrons free to relax, and the energy is mapped on E = −Σ J e·e over pairs of unit vectors, so a positive J favours parallel spins.", "The Curie–Weiss temperature is much rougher than an ordering temperature, and can have the wrong sign where couplings compete.", "A coupling's neighbours are the number of such pairs that an atom of its first site has, on average.", "An element's sites are numbered as they come in the structure.", "The values leave out spin–orbit coupling."], "caution": "Some of these results are doubtful; see the notes after them.", "structure": {"cell": {"a": 7.685, "c": 12.688}, "sites": [["Sc", "4c", 0, 0, 0], ["Sc", "16l", 0.1583, 0.6583, 0.1544], ["In", "8h", 0.3626, 0.8626, 0], ["Sb", "4a", 0, 0, 0.25]], "relaxed_in": "r²SCAN", "starting_structure": "a guess, made by putting other elements into a known structure and scaling its cell"}, "values": {"curie_temperature_K": 143, "mean_field_temperature_K": 208, "curie_weiss_temperature_K": 208, "model_keeps_the_order": true, "magnon_bandwidth_meV": 415, "spin_wave_stiffness_meV_Å2": 651, "exchange_stiffness_pJ_per_m": 3.2, "mean_spins_with_what_they_induce_μB": {"Sc1": 0.43, "Sc2": 0.47}, "chief_couplings": [{"pair": "Sc2–Sc2", "distance_Å": 3.14, "neighbours": 1, "J_meV": 25.3}, {"pair": "Sc2–Sc2", "distance_Å": 3.44, "neighbours": 1, "J_meV": -3.7}, {"pair": "Sc2–Sc2", "distance_Å": 3.44, "neighbours": 2, "J_meV": 2.0}, {"pair": "Sc2–Sc2", "distance_Å": 3.92, "neighbours": 1, "J_meV": -4.2}, {"pair": "Sc2–Sc2", "distance_Å": 4.09, "neighbours": 4, "J_meV": 1.3}, {"pair": "Sc2–Sc2", "distance_Å": 5.21, "neighbours": 1, "J_meV": 4.1}, {"pair": "Sc2–Sc2", "distance_Å": 5.79, "neighbours": 2, "J_meV": 3.4}, {"pair": "Sc2–Sc2", "distance_Å": 5.79, "neighbours": 2, "J_meV": 0.1}, {"pair": "Sc1–Sc2", "distance_Å": 3.5, "neighbours": 8, "J_meV": 4.6}]}, "ground_state": {"method": "r²SCAN", "program": "dft", "energy_above_hull_meV_per_atom": 66, "magnetic_order": "ferromagnetic"}, "notes_on_the_results": {"notes": ["In this calculation it is a metal.", "All of one atom's couplings add up to: Sc1 +52.2, Sc2 +54.1 meV. The model fades them out between 12 and 24 Å, and each sum is of the faded ones, though the chief couplings are given whole. Couplings that aren't listed change these sums markedly.", "In the model this order is stable against every small turn, so no spiral, canting or other order lies lower.", "Moments this small change their size as they turn, which the model leaves out, so the temperatures may be wrong by a factor of two or more.", "The magnons are from linear spin-wave theory without anisotropy. The higher magnons would be broadened by the electrons' spin flips. The model holds these small moments at a fixed size, so its magnons may be far off.", "The response is on a k-mesh of 245 points, with a smearing of 0.1 eV.", "A metal's distant couplings converge slowly. In our test on 142 metals of up to 16 atoms, by the force theorem, a k-mesh 1.5 times as fine, with the couplings faded out by 36 Å, changed the mean-field temperature by a median 1%. It changed those stiffnesses and magnon speeds that we would give as values by a median 3%, and one in ten by over 14%, and it reversed the order's stability against small turns in 9 of the metals.", "The remaining notes are on the crystal's structure and ground state.", "DFT often gives a metal weak moments that the real one lacks, so this one's may not be real."]}, "run_times": {"this_property": ["r²SCAN single point (16 atoms, 75 k-points, spin-polarised, light settings): 23 s on 4 vCPUs (Intel Xeon).", "r²SCAN single point with exchange couplings (16 atoms, 245 k-points, spin-polarised): 11 min on 16 vCPUs (Intel Xeon).", "UppASD, classical Heisenberg Monte Carlo temperature scan with the model's ground state and spin waves (10 spins and 7,674 couplings per cell, supercells of some thousands of spins): 4.2 min on 4 vCPUs (AMD EPYC).", "Together these used 3.1 vCPU-hours."]}}